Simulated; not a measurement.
{"series": "Adsorption of the compounds MCl4 on fluorinated hexagonal La₂O₃(0001), with 15.0 F per nm²", "what_changes": "the central atom M", "about": "These values are gathered from the members' own records, and the series may have further members that aren't given here. A pair of members is compared in the methods that have both. The methods disagree on it if two put it in opposite orders, each by more than any stated margin, and it's otherwise too close to tell if one is within that margin. Signs are counted likewise. A percentage is null where the mean size is within the margin. Agreement between methods doesn't show that they're right.", "quantities": [{"quantity": "adsorption energy, in eV", "methods_and_checks": ["Plane-wave PAW DFT, with one adsorbate in a periodic slab's cell. A learned potential proposed the poses, r²SCAN+rVV10 relaxed the best, and the other functionals took its lowest structure, which they relaxed again on metals and left as it was elsewhere, so another form may be lower in them. Each value is for the lowest structure found in which the adsorbate stays whole, counted from the clean slab and the free adsorbate, and is negative for binding. A member that reacted in every start, or in effect in its lowest structure, is missing. Reactions weren't searched for and no barrier was calculated, so a member with no remark on a lower product may be only metastable too. Members can also differ in their cell, as each one's coverage shows, and unlike surfaces in their slab's thickness and in how fully they're ended."], "members": [{"member": "SiCl4", "note": "0.8 per nm²; Cl bonded to the surface's La at 3.33 Å; counted from a metastable form of the clean slab; its class is unchecked against measurements", "r²SCAN+rVV10": -0.61, "rev-vdW-DF2": -0.46, "RPBE-D3": -0.38, "HSE06-D3": -0.75, "ωB97M-V": -0.64}, {"member": "TiCl4", "note": "0.8 per nm²; Ti bonded to the surface's F at 1.87 Å, with 3 La–F bonds of the slab opened; counted from a metastable form of the clean slab; its class is unchecked against measurements", "r²SCAN+rVV10": -1.45, "rev-vdW-DF2": -0.89, "RPBE-D3": -0.47, "HSE06-D3": -1.45, "ωB97M-V": -1.52}, {"member": "ZrCl4", "note": "0.8 per nm²; Zr bonded to the surface's F at 2.00 Å, with 3 La–F bonds of the slab opened; counted from a metastable form of the clean slab; its class is unchecked against measurements", "r²SCAN+rVV10": -2.08, "rev-vdW-DF2": -1.52, "RPBE-D3": -1.1, "HSE06-D3": -2.09, "ωB97M-V": -2.24}, {"member": "HfCl4", "note": "0.8 per nm²; Hf bonded to the surface's F at 1.99 Å, with 3 La–F bonds of the slab opened; counted from a metastable form of the clean slab; its class is unchecked against measurements", "r²SCAN+rVV10": -2.13, "rev-vdW-DF2": -1.53, "RPBE-D3": -1.08, "HSE06-D3": -2.11, "ωB97M-V": -2.27}], "agreement": {"margin": 0.05, "all methods": {"on_each_member's_sign": {"agree": 4, "disagree": 0}, "on_each_pair's_order": {"agree": 5, "disagree": 0, "too_close_to_tell": 1}}, "rev-vdW-DF2 against r²SCAN+rVV10": {"on_each_member's_sign": {"agree": 4, "disagree": 0}, "on_each_pair's_order": {"agree": 5, "disagree": 0, "too_close_to_tell": 1}, "mean_difference": 0.467, "mean_absolute_difference_as_percent_of_the_mean_size": 29.8, "mean_absolute_difference_in_changes_between_members_as_percent_of_their_mean_size": 26.0}, "RPBE-D3 against r²SCAN+rVV10": {"on_each_member's_sign": {"agree": 4, "disagree": 0}, "on_each_pair's_order": {"agree": 5, "disagree": 0, "too_close_to_tell": 1}, "mean_difference": 0.81, "mean_absolute_difference_as_percent_of_the_mean_size": 51.7, "mean_absolute_difference_in_changes_between_members_as_percent_of_their_mean_size": 47.4}, "HSE06-D3 against r²SCAN+rVV10": {"on_each_member's_sign": {"agree": 4, "disagree": 0}, "on_each_pair's_order": {"agree": 5, "disagree": 0, "too_close_to_tell": 1}, "mean_difference": -0.0325, "mean_absolute_difference_as_percent_of_the_mean_size": 2.7, "mean_absolute_difference_in_changes_between_members_as_percent_of_their_mean_size": 9.4}, "ωB97M-V against r²SCAN+rVV10": {"on_each_member's_sign": {"agree": 4, "disagree": 0}, "on_each_pair's_order": {"agree": 5, "disagree": 0, "too_close_to_tell": 1}, "mean_difference": -0.1, "mean_absolute_difference_as_percent_of_the_mean_size": 6.4, "mean_absolute_difference_in_changes_between_members_as_percent_of_their_mean_size": 8.9}}}]}